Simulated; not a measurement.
{"formula": "Y5Pd6", "space_group": "Cmmm", "property": "orbital make-up of the electronic states", "method": {"name": "r²SCAN, with Löwdin's projections of the states", "program": "our DFT code", "known_error": "In our tests on 61 crystals, our DFT code and VASP agreed within 0.05 eV on a centre and 1 point on a share nine times in ten, but another choice of orbitals often changes a share by 10 to 60% of itself, and typically moves a centre by 0.1 eV, or by 0.3 for an early metal's d and 0.7 for a metal's p."}, "notes": ["Our DFT code projects the states on free atoms' orbitals, made orthogonal by Löwdin's method, and our own script averages over energy, so counts and shares are approximate.", "A shell's centre is the mean energy of the middle 80% of its filled states, over all its element's atoms, and its marks are the means around their 10% and 90% points. Its count includes its share of the bonds, so a formally empty shell has one too.", "Energies are from the Fermi level, and states are counted down to −12 eV, or −17 for Y 4d. A shell may have gaps between its marks, so its centre is a mean and needn't be a level. Weight in a distant band can pull a mark far out, and the centre too.", "Densities of states are of both spins, and are converged to about 5%, except beside narrow peaks and in dips. Those at the Fermi level are averaged over about 0.1 eV, so beside a steep edge they take in its tail.", "The rest of the states lies in shells that aren't named, such as most elements' outer s, or in no orbital, as between the atoms. Most metals' empty p shells aren't projected on, so their neighbours' counts and shares take in part of that weight.", "The d shell of Y is wide enough to take in part of the neighbours' states, so its weight in the filled states and at the Fermi level can be too high."], "values": {"filled_shells": {"Y 4d": {"electrons_per_atom": 1.8, "centre_eV": -2.36, "lower_mark_eV": -4.3, "upper_mark_eV": -0.2}, "Pd 4d": {"electrons_per_atom": 9.3, "centre_eV": -3.33, "lower_mark_eV": -4.3, "upper_mark_eV": -2.1}}, "states_at_the_fermi_level_per_eV_per_atom": 0.63, "mean_states_per_eV_per_atom_in_ranges_from_the_fermi_level": {"−1.5 to 0 eV": 0.4, "−0.3 to 0 eV": 0.63, "0 to 0.3 eV": 0.57, "0 to 1.5 eV": 0.77}, "shares_at_the_fermi_level_percent": {"Y 4d": 55, "Pd 4d": 14, "the rest": 31}, "states_at_the_fermi_level_per_eV_per_atom_of_its_element": {"Y 4d": 0.76, "Pd 4d": 0.16}}, "structure": {"cell": {"a": 4.325, "b": 29.58, "c": 3.769}, "sites": [["Y", "2a", 0, 0, 0], ["Y", "4i", 0, 0.3831, 0], ["Y", "4j", 0, 0.1987, 0.5], ["Pd", "4i", 0, 0.2811, 0], ["Pd", "4j", 0, 0.0993, 0.5], ["Pd", "4j", 0, 0.4564, 0.5]], "relaxed_in": "r²SCAN", "starting_structure": "a guess, made by putting other elements into a known structure and scaling its cell"}, "ground_state": {"method": "r²SCAN", "program": "our DFT code", "energy_above_hull_meV_per_atom": 53, "magnetic_order": "none"}, "notes_on_the_results": {"notes": ["Within 1.5 eV of the Fermi level the density of states, per eV and atom and averaged over about 0.1 eV, is highest (1.14) at the upper end of that range. Within 1.5 eV of the Fermi level it is lowest (0.16) at −1.10 eV."]}, "run_times": {"this_property": ["Our DFT code, r²SCAN single point with density of states (11 atoms, 640 k-points, 3,825-point k-mesh for the density of states): 70 s on 16 vCPUs (AMD EPYC)."]}}